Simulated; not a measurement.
{"formula": "AcSeCl", "space_group": "Pnma", "property": "band gap", "method": {"name": "HSE06, without phonons or spin–orbit coupling, but for the values that name the coupling", "program": "dft", "known_error": "In our tests on 150 semiconductors to which it gave 1 to 4 eV, HSE06 missed the measured gap by 0.3 eV on average, and was up to about 1 eV too narrow in ionic ones."}, "notes": ["The change that spin–orbit coupling makes to the gap is from HSE06 made self-consistent with it.", "In our tests on 16 gaps under 4 eV, HSE06 with the coupling was 0.2 eV narrower than measured on average, and it can be 1 eV narrower in an ionic crystal."], "values": {"band_gap_eV": 2.5, "gap_type": "direct", "valence_top_at": "Γ", "conduction_bottom_at": "Γ", "least_direct_gap_eV": 2.5, "band_gap_with_spin_orbit_eV": 2.38, "least_direct_gap_with_spin_orbit_eV": 2.38}, "structure": {"cell": {"a": 7.815, "b": 4.492, "c": 9.34}, "sites": [["Ac", "4c", 0.2402, 0.25, 0.1303], ["Se", "4c", 0.0435, 0.25, 0.8261], ["Cl", "4c", 0.1325, 0.25, 0.4403]], "relaxed_in": "r²SCAN+rVV10", "starting_structure": "a guess, made by putting other elements into another crystal's structure, and relaxing or resizing it with learned potentials"}, "ground_state": {"method": "r²SCAN+rVV10", "program": "dft", "energy_above_hull_meV_per_atom": 0, "band_gap_eV": 2.07, "band_gap_with_spin_orbit_eV": 1.97, "magnetic_order": "none"}, "run_times": {"this_property": ["HSE06 single point with band energies (12 atoms, 45 k-points, bands at 3 k-points): 37 s on 32 vCPUs (Intel Xeon).", "HSE06 single point (12 atoms, 18 k-points): 18 s on 16 vCPUs (Intel Xeon).", "HSE06+SOC single point (12 atoms, 18 k-points): 9.9 min on 32 vCPUs (Intel Xeon).", "Together these used 5.7 vCPU-hours."]}}